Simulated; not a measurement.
{"material": "Pm-3m LaSn₃(110) on Imma MgB₇(010)", "family": "metals on semiconductors and insulators", "design": {"substrate": "MgB7", "film": "LaSn3", "fit": 1}, "method": "One abrupt interface between two stoichiometric slabs in vacuum, at 0 K, with the film strained to the substrate. Indices are on the axes of each space group's standard setting. Each crystal was relaxed beforehand in r²SCAN+rVV10 in VASP. The learned potential PET-MAD ranked its faces and endings, and with D3 chose the arrangement, and but for magnetic metals and some other magnets set the film's thinning and inner displacements and each slab's far face, which DFT holds as they are. r²SCAN+rVV10 in our DFT code (PAW, 480 eV, dipole correction) relaxed up to 6 Å on each side of the interface, and the same atoms of each slab alone, for up to three pairs of endings. The values are those of the pair with the highest work of separation less the cost of its two cuts, which is the potential's less what the bare slabs gain in DFT. Band edges are those of the unstrained bulk crystals in HSE06, plus any spin–orbit shift from r²SCAN in VASP, lined up by the atoms' potentials in each slab's middle, and followed to the interface along any field there.", "check_against_measurements": {"summary": "The barriers were compared with published measurements on 249 pairs, whatever face was measured and with a pair's two barriers related by its measured gap, and were 0.45 eV off for electrons and 0.53 for holes (root mean square), with the largest misses on wide gaps. Their differences between two substrates under one metal beat predicting none, though for electrons only narrowly without the gaps of over 5 eV, but those between two metals on one substrate didn't: they were 0.44 eV off against 0.38, though 70% of those measured at 0.2 eV or more had the right sign. The works were compared with those of 62 pairs, mostly from liquid drops on ceramics or glass and then raised by 28% (the median by which the solid metals' calculated surface energies exceed their liquids' measured surface tensions), and were 0.76 J/m² too high on average, most of all on nitrides, SiC and diamond, and their differences were worse than predicting none (1.04 against 0.54 J/m²). The dipole is unchecked. Where two metals' barriers were calculated to differ by 0.65 eV or more, the measured difference was typically a third of that, so a ranking of metals is the calculation's, and may not hold in real contacts. The 25 electron barriers that were calculated at 0.6 eV or less, with 1.5 eV or more for holes, were 0.5 eV too low on average. About a fifth of the library was added after this comparison: most of its magnets, ordered alloys and semimetals, every crystal of over 24 atoms, and those with Pr, Nd or a noble gas. Eleven electron barriers with those metals, seven of them Cr's, were then 0.77 eV off, or 0.43 without Cr on BN, which was 2.2 eV too low. Three more were stopped unfinished.", "properties": {"electron barrier": {"bar": "missed, with an error in a change of substrate of 0.63 eV, against a bar of 0.40 and 1.31 for predicting no change", "least_change_taken_as_resolved": "0.65 eV"}, "hole barrier": {"bar": "missed, with an error in a change of substrate of 0.80 eV, against a bar of 0.40 and 1.71 for predicting no change", "least_change_taken_as_resolved": "0.8 eV"}}, "failed": {"a barrier's change between two metals on one substrate": "an error of 0.44 eV, against a bar of 0.40 and 0.38 for predicting no change", "work of separation": "an error in a change of 1.04 J/m², against a bar of 0.45 and 0.54 for predicting no change"}}, "known_limit": "Against measurements of liquid metals on crystals with a gap, this method's works of separation did worse than predicting no change. They are those of ideal, clean faces, and can be many times the measured ones, above all on diamond, SiC and nitrides. Our DFT code often warns that a k-mesh, which is shifted off Γ, lacks the crystal's symmetry. For 107 bulk crystals with that warning, the HSE06 gaps were within 0.1 eV of VASP's. Its effect on the slabs is untested.", "warnings": ["Only those faces of MgB₇ that have small cells were tried, so it may have one of lower energy.", "Nothing tests how far the two crystals would react in time, or whether this interface could be grown. Other faces, endings or oxygen contents can give very different values."], "caution": "Some of these results are doubtful; see the notes after them.", "substrate": {"formula": "MgB7", "space_group": "Imma", "lattice_lengths_A": [5.954, 10.416, 8.092], "face": "(010)", "cells_in_the_ending": 1, "outer_planes_before_relaxing": "Mg₂, B₄ at 1.0 Å, B₁₀ at 1.8 Å (the cut goes through a plane of Mg₄, and leaves it partly filled, with Mg₂)", "on_the_relaxed_bare_face": "each element's outermost atom lies at a depth of 0.0 Å for Mg and 1.5 Å for B", "hse06_gap_eV": 2.15, "r2scan_rvv10_gap_without_spin_orbit_coupling_eV": 1.67, "spin_orbit_coupling_included": false, "bare_ionisation_energy_eV": 4.61, "bare_electron_affinity_eV": 2.46}, "film": {"formula": "LaSn3", "space_group": "Pm-3m", "lattice_lengths_A": [4.781, 4.781, 4.781], "face": "(110)", "cells_in_the_ending": 1, "outer_planes_before_relaxing": "Sn₂, LaSn at 1.7 Å", "on_the_relaxed_bare_face": "each element's outermost atom lies at a depth of 0.0 Å for Sn and 1.6 Å for La", "note": "The lattice lengths are the unstrained crystal's, and the bare levels the strained film's.", "bare_work_function_eV": 4.27}, "fit": "3 cells of LaSn₃(110) on 2 of MgB₇(010), with [1-11] along [001], in 96.4 Å² and 304 atoms; the film is strained by +1.7% and −2.3% in the plane and +0.5% along its normal", "values": {"electron_barrier_eV": 1.1, "hole_barrier_eV": 1.05, "work_of_separation_J_per_m2": 1.96, "shortest_distance_across_A": 2.34, "interface_dipole_eV": 0.71}, "standard_errors": {"work_of_separation_J_per_m2": 0.01, "electron_barrier_eV": 0.03, "hole_barrier_eV": 0.03, "interface_dipole_eV": 0.49, "shortest_distance_across_A": 0.02}, "definitions": {"electron_barrier_eV": "The substrate's conduction edge less the Fermi level.", "hole_barrier_eV": "The Fermi level less the substrate's valence edge.", "work_of_separation_J_per_m2": "The energy to part the interface into two relaxed slabs, with the film still strained.", "shortest_distance_across_A": "The shortest distance between an atom of the substrate and one of the film.", "interface_dipole_eV": "How far joining raises the film's levels against the substrate's, from where a common vacuum level puts them.", "standard_errors": "Rough allowances for tied endings, a field in a slab, charge in r²SCAN's bands or a semimetal's gap on the k-mesh. They aren't statistical, and leave out the method's own error."}, "search": ["the learned potential PET-MAD, with D3's dispersion, relaxed 64 placings of 3 pairs of endings, and has a work of separation of 2.07 J/m² for this one", "MgB₇ ends, before relaxing and in one cell of its face, in Mg₂, B₄ at 1.0 Å, B₁₀ at 1.8 Å (the cut goes through a plane of Mg₄, and leaves it partly filled, with Mg₂)", "LaSn₃ ends, before relaxing and in one cell of its face, in Sn₂, LaSn at 1.7 Å"], "other_endings": ["in the same DFT with LaSn₃ ending in LaSn, Sn₂ at 1.7 Å, which ranks 0.02 J/m² behind: electron barrier 1.16 eV, hole barrier 0.99 eV, dipole −0.27 eV and work of separation 1.94 J/m², with a bare work function of 3.35 eV for LaSn₃ and Sn–B nearest across (its joined cell's furthest atom, of La, moved 0.69 Å; less sure, for a field in a slab, states deep in a bare slab's gap and a rearranged bare slab)", "in the same DFT with LaSn₃ ending in Sn, LaSn at 1.7 Å (the cut goes through a plane of Sn₂, and leaves it partly filled, with Sn), which ranks 0.37 J/m² behind: electron barrier 1.15 eV, hole barrier 1.01 eV, dipole +0.53 eV and work of separation 1.61 J/m², with a bare work function of 4.14 eV for LaSn₃ and Sn–B nearest across (its joined cell's furthest atom, of Sn, moved 1.34 Å; less sure, for a field in a slab, states deep in a bare slab's gap, a rearranged joined cell and a rearranged bare slab)", "another pair of endings ties with the first, in this ranking or in the potential's alone, so its values could have come first"], "bonding": "shortest distance across 2.34 Å (Sn–B, the film's atom first); contacts within 1.17 times their covalent radii and 0.7 Å of both atoms' shortest: Sn–B 5.2 per nm² at 2.34–2.55 Å, Sn–Mg 6.2 per nm² at 2.94–3.27 Å, La–Mg 2.1 per nm² at 3.26–3.68 Å", "structure": {"cell_A": [[0.0, 8.092, 0.0], [-11.909, 0.0, 0.0], [0.0, 0.0, 48.0]], "symbols": "Mg Mg B B B B B B B B B B B B B B B B B B B B B B B B B B B B Mg Mg Mg Mg B B B B B B B B B B B B B B B B B B B B B B B B B B B B Mg Mg Mg Mg B B B B B B B B B B B B B B B B B B B B B B B B B B B B Mg Mg Mg Mg B B B B B B B B B B B B B B B B B B B B B B B B B B B B Mg Mg Mg Mg B B B B B B B B B B B B B B B B B B B B B B B B B B B B Mg Mg Mg Mg B B B B B B B B B B B B B B B B B B B B B B B B B B B B Mg Mg Mg Mg B B B B B B B B B B B B B B B B B B B B B B B B B B B B Mg Mg Mg Mg B B B B B B B B B B B B B B B B B B B B B B B B B B B B Mg Mg La Sn Sn Sn La Sn Sn Sn La Sn Sn Sn La Sn Sn Sn La Sn Sn Sn La Sn Sn Sn La Sn Sn Sn La Sn Sn Sn La Sn Sn Sn La Sn Sn Sn La Sn Sn Sn La Sn Sn Sn", "substrate_atoms": 256, "positions_from_the_learned_potential_A": [[-1.46, 1.99, 6.99], [-5.97, 5.22, 7.46], [-2.96, 4.26, 7.97], [-5.96, 7.85, 7.9], [-3.0, 0.98, 8.36], [-5.93, 3.06, 8.22], [-2.98, 2.67, 8.66], [-5.93, 1.39, 8.66], [-1.5, 3.7, 8.79], [-4.5, 0.35, 8.75], [-4.43, 3.7, 8.76], [-1.46, 0.35, 8.76], [-2.04, 5.39, 8.96], [-5.01, 6.78, 8.98], [-3.9, 5.39, 8.95], [-0.94, 6.77, 8.98], [-3.9, 2.72, 10.26], [-0.93, 1.33, 10.26], [-2.04, 2.72, 10.28], [-5.02, 1.33, 10.25], [-4.44, 4.41, 10.42], [-1.47, 7.73, 10.43], [-1.51, 4.41, 10.44], [-4.48, 7.73, 10.42], [-2.98, 5.47, 10.47], [-5.95, 6.68, 10.49], [-2.98, 7.17, 11.11], [-5.95, 4.97, 11.11], [-2.98, 3.84, 11.32], [-5.95, 0.2, 11.32], [-4.47, 6.07, 12.19], [-1.49, 6.07, 12.19], [-2.98, 1.1, 12.19], [-5.95, 2.95, 12.19], [-5.95, 0.2, 13.06], [-2.98, 3.85, 13.06], [-5.95, 4.98, 13.32], [-2.98, 7.16, 13.32], [-5.95, 6.67, 13.93], [-2.98, 5.47, 13.93], [-4.48, 7.73, 13.98], [-1.51, 4.41, 13.98], [-1.47, 7.73, 13.98], [-4.45, 4.41, 13.98], [-5.03, 1.32, 14.13], [-2.05, 2.72, 14.13], [-0.93, 1.32, 14.13], [-3.9, 2.72, 14.13], [-0.93, 6.77, 15.46], [-3.9, 5.37, 15.46], [-5.03, 6.77, 15.46], [-2.05, 5.37, 15.46], [-1.47, 0.36, 15.61], [-4.45, 3.68, 15.61], [-4.48, 0.36, 15.61], [-1.51, 3.68, 15.61], [-5.95, 1.43, 15.65], [-2.98, 2.62, 15.65], [-5.95, 3.11, 16.27], [-2.98, 0.93, 16.27], [-5.95, 7.89, 16.53], [-2.98, 4.24, 16.53], [-1.49, 2.02, 17.4], [-4.47, 2.02, 17.4], [-5.95, 5.14, 17.4], [-2.98, 7.0, 17.4], [-2.98, 4.24, 18.27], [-5.95, 7.89, 18.27], [-2.98, 0.93, 18.53], [-5.95, 3.11, 18.53], [-2.98, 2.62, 19.14], [-5.95, 1.43, 19.14], [-1.51, 3.68, 19.19], [-4.48, 0.36, 19.19], [-4.45, 3.68, 19.19], [-1.47, 0.36, 19.19], [-2.05, 5.37, 19.34], [-5.03, 6.77, 19.34], [-3.9, 5.37, 19.34], [-0.93, 6.77, 19.34], [-3.9, 2.72, 20.67], [-0.93, 1.32, 20.67], [-2.05, 2.72, 20.67], [-5.03, 1.32, 20.67], [-4.45, 4.41, 20.82], [-1.47, 7.73, 20.82], [-1.51, 4.41, 20.82], [-4.48, 7.73, 20.82], [-2.98, 5.47, 20.86], [-5.95, 6.67, 20.86], [-2.98, 7.16, 21.48], [-5.95, 4.98, 21.48], [-2.98, 3.85, 21.73], [-5.95, 0.2, 21.73], [-4.47, 6.07, 22.61], [-1.49, 6.07, 22.61], [-2.98, 1.1, 22.61], [-5.95, 2.95, 22.61], [-5.95, 0.2, 23.46], [-2.98, 3.84, 23.46], [-5.96, 4.96, 23.67], [-2.97, 7.17, 23.69], [-5.95, 6.66, 24.31], [-2.98, 5.46, 24.31], [-4.47, 7.73, 24.37], [-1.51, 4.41, 24.38], [-1.46, 7.72, 24.38], [-4.46, 4.4, 24.36], [-5.01, 1.31, 24.54], [-2.05, 2.72, 24.56], [-0.93, 1.31, 24.56], [-3.91, 2.71, 24.54], [-0.94, 6.75, 25.84], [-3.93, 5.36, 25.8], [-5.01, 6.75, 25.81], [-2.05, 5.36, 25.82], [-1.45, 0.35, 26.03], [-4.45, 3.68, 26.02], [-4.48, 0.35, 26.02], [-1.54, 3.69, 26.05], [-5.97, 1.36, 26.08], [-2.98, 2.65, 26.1], [-6.0, 3.05, 26.41], [-2.91, 1.02, 26.68], [-5.94, 7.82, 26.85], [-3.03, 4.29, 26.87], [-4.67, 1.89, 27.88], [-2.98, 6.93, 27.37], [-7.41, 1.99, 6.99], [-0.02, 5.22, 7.46], [-8.91, 4.26, 7.97], [-0.01, 7.85, 7.9], [-8.95, 0.98, 8.36], [-11.88, 3.06, 8.22], [-8.94, 2.67, 8.66], [-11.88, 1.39, 8.66], [-7.46, 3.7, 8.79], [-10.45, 0.35, 8.75], [-10.39, 3.7, 8.76], [-7.41, 0.35, 8.76], [-8.0, 5.39, 8.96], [-10.96, 6.78, 8.98], [-9.86, 5.39, 8.95], [-6.89, 6.77, 8.98], [-9.86, 2.72, 10.26], [-6.88, 1.33, 10.26], [-8.0, 2.72, 10.28], [-10.98, 1.33, 10.25], [-10.39, 4.41, 10.42], [-7.43, 7.73, 10.43], [-7.46, 4.41, 10.44], [-10.44, 7.73, 10.42], [-8.93, 5.47, 10.47], [-11.91, 6.68, 10.49], [-8.93, 7.17, 11.11], [-11.91, 4.97, 11.11], [-8.93, 3.84, 11.32], [-11.91, 0.2, 11.32], [-10.42, 6.07, 12.19], [-7.44, 6.07, 12.19], [-8.93, 1.1, 12.19], [-11.91, 2.95, 12.19], [-11.91, 0.2, 13.06], [-8.93, 3.85, 13.06], [-11.91, 4.98, 13.32], [-8.93, 7.16, 13.32], [-11.91, 6.67, 13.93], [-8.93, 5.47, 13.93], [-10.44, 7.73, 13.98], [-7.46, 4.41, 13.98], [-7.43, 7.73, 13.98], [-10.4, 4.41, 13.98], [-10.98, 1.32, 14.13], [-8.0, 2.72, 14.13], [-6.88, 1.32, 14.13], [-9.86, 2.72, 14.13], [-6.88, 6.77, 15.46], [-9.86, 5.37, 15.46], [-10.98, 6.77, 15.46], [-8.0, 5.37, 15.46], [-7.43, 0.36, 15.61], [-10.4, 3.68, 15.61], [-10.44, 0.36, 15.61], [-7.46, 3.68, 15.61], [-11.91, 1.43, 15.65], [-8.93, 2.62, 15.65], [-11.91, 3.11, 16.27], [-8.93, 0.93, 16.27], [-11.91, 7.89, 16.53], [-8.93, 4.24, 16.53], [-7.44, 2.02, 17.4], [-10.42, 2.02, 17.4], [-11.91, 5.14, 17.4], [-8.93, 7.0, 17.4], [-8.93, 4.24, 18.27], [-11.91, 7.89, 18.27], [-8.93, 0.93, 18.53], [-11.91, 3.11, 18.53], [-8.93, 2.62, 19.14], [-11.91, 1.43, 19.14], [-7.46, 3.68, 19.19], [-10.44, 0.36, 19.19], [-10.4, 3.68, 19.19], [-7.43, 0.36, 19.19], [-8.0, 5.37, 19.34], [-10.98, 6.77, 19.34], [-9.86, 5.37, 19.34], [-6.88, 6.77, 19.34], [-9.86, 2.72, 20.67], [-6.88, 1.32, 20.67], [-8.0, 2.72, 20.67], [-10.98, 1.32, 20.67], [-10.4, 4.41, 20.82], [-7.43, 7.73, 20.82], [-7.46, 4.41, 20.82], [-10.44, 7.73, 20.82], [-8.93, 5.47, 20.86], [-11.91, 6.67, 20.86], [-8.93, 7.16, 21.48], [-11.91, 4.98, 21.48], [-8.93, 3.85, 21.73], [-11.91, 0.2, 21.73], [-10.42, 6.07, 22.61], [-7.44, 6.07, 22.61], [-8.93, 1.1, 22.61], [-11.91, 2.95, 22.61], [-11.9, 0.2, 23.48], [-8.94, 3.84, 23.46], [-0.01, 4.97, 23.69], [-8.93, 7.17, 23.69], [-11.9, 6.66, 24.33], [-8.94, 5.46, 24.31], [-10.43, 7.73, 24.39], [-7.47, 4.4, 24.36], [-7.42, 7.72, 24.37], [-10.42, 4.4, 24.37], [-10.97, 1.31, 24.56], [-8.01, 2.71, 24.54], [-6.89, 1.31, 24.53], [-9.87, 2.72, 24.55], [-6.89, 6.75, 25.81], [-9.87, 5.36, 25.81], [-10.96, 6.75, 25.84], [-7.99, 5.36, 25.8], [-7.41, 0.35, 26.02], [-10.4, 3.69, 26.04], [-10.43, 0.35, 26.05], [-7.49, 3.68, 26.01], [-0.01, 1.37, 26.12], [-8.93, 2.64, 26.09], [-0.04, 3.06, 26.49], [-8.86, 1.03, 26.67], [-11.89, 7.83, 26.88], [-8.93, 4.27, 26.85], [-10.6, 1.92, 27.97], [-8.84, 6.92, 27.38], [-6.58, 4.32, 40.65], [-8.57, 7.01, 41.01], [-5.67, 7.16, 39.41], [-7.49, 1.47, 39.42], [-8.56, 7.01, 37.48], [-6.58, 4.31, 37.49], [-7.57, 1.62, 35.91], [-5.59, 7.02, 35.91], [-6.58, 4.32, 34.21], [-8.57, 7.02, 34.21], [-5.62, 7.02, 32.61], [-7.65, 1.64, 32.55], [-8.63, 6.98, 31.0], [-6.48, 4.47, 30.46], [-7.82, 1.63, 29.06], [-5.87, 7.34, 29.14], [-2.61, 7.01, 40.65], [-4.6, 1.62, 41.01], [-1.7, 1.76, 39.41], [-3.52, 4.17, 39.42], [-4.59, 1.62, 37.48], [-2.61, 7.01, 37.49], [-3.61, 4.32, 35.91], [-1.62, 1.62, 35.91], [-2.61, 7.02, 34.21], [-4.6, 1.62, 34.21], [-1.62, 1.66, 32.56], [-3.49, 4.32, 32.63], [-4.68, 1.71, 31.09], [-2.64, 7.05, 30.56], [-3.53, 4.37, 29.19], [-1.92, 1.63, 28.93], [-10.55, 1.62, 40.65], [-0.63, 4.32, 41.01], [-9.64, 4.46, 39.41], [-11.46, 6.86, 39.42], [-0.62, 4.32, 37.48], [-10.55, 1.62, 37.49], [-11.54, 7.02, 35.91], [-9.56, 4.32, 35.91], [-10.55, 1.62, 34.21], [-0.63, 4.32, 34.21], [-9.55, 4.31, 32.65], [-11.57, 6.98, 32.62], [-0.47, 4.28, 30.8], [-10.58, 1.51, 30.86], [-11.72, 7.21, 29.13], [-9.31, 4.4, 29.13]], "relaxed_positions_A": [[-1.46, 1.99, 6.99], [-5.97, 5.22, 7.46], [-2.96, 4.26, 7.97], [-5.96, 7.85, 7.9], [-3.0, 0.98, 8.36], [-5.93, 3.06, 8.22], [-2.98, 2.67, 8.66], [-5.93, 1.39, 8.66], [-1.5, 3.7, 8.79], [-4.5, 0.35, 8.75], [-4.43, 3.7, 8.76], [-1.46, 0.35, 8.76], [-2.04, 5.39, 8.96], [-5.01, 6.78, 8.98], [-3.9, 5.39, 8.95], [-0.94, 6.77, 8.98], [-3.9, 2.72, 10.26], [-0.93, 1.33, 10.26], [-2.04, 2.72, 10.28], [-5.02, 1.33, 10.25], [-4.44, 4.41, 10.42], [-1.47, 7.73, 10.43], [-1.51, 4.41, 10.44], [-4.48, 7.73, 10.42], [-2.98, 5.47, 10.47], [-5.95, 6.68, 10.49], [-2.98, 7.17, 11.11], [-5.95, 4.97, 11.11], [-2.98, 3.84, 11.32], [-5.95, 0.2, 11.32], [-4.47, 6.07, 12.19], [-1.49, 6.07, 12.19], [-2.98, 1.1, 12.19], [-5.95, 2.95, 12.19], [-5.95, 0.2, 13.06], [-2.98, 3.85, 13.06], [-5.95, 4.98, 13.32], [-2.98, 7.16, 13.32], [-5.95, 6.67, 13.93], [-2.98, 5.47, 13.93], [-4.48, 7.73, 13.98], [-1.51, 4.41, 13.98], [-1.47, 7.73, 13.98], [-4.45, 4.41, 13.98], [-5.03, 1.32, 14.13], [-2.05, 2.72, 14.13], [-0.93, 1.32, 14.13], [-3.9, 2.72, 14.13], [-0.93, 6.77, 15.46], [-3.9, 5.37, 15.46], [-5.03, 6.77, 15.46], [-2.05, 5.37, 15.46], [-1.47, 0.36, 15.61], [-4.45, 3.68, 15.61], [-4.48, 0.36, 15.61], [-1.51, 3.68, 15.61], [-5.95, 1.43, 15.65], [-2.98, 2.62, 15.65], [-5.95, 3.11, 16.27], [-2.98, 0.93, 16.27], [-5.95, 7.89, 16.53], [-2.98, 4.24, 16.53], [-1.49, 2.02, 17.4], [-4.47, 2.02, 17.4], [-5.95, 5.14, 17.4], [-2.98, 7.0, 17.4], [-2.98, 4.24, 18.27], [-5.95, 7.89, 18.27], [-2.98, 0.93, 18.53], [-5.95, 3.11, 18.53], [-2.98, 2.62, 19.14], [-5.95, 1.43, 19.14], [-1.51, 3.68, 19.19], [-4.48, 0.36, 19.19], [-4.45, 3.68, 19.19], [-1.47, 0.36, 19.19], [-2.05, 5.37, 19.34], [-5.03, 6.77, 19.34], [-3.9, 5.37, 19.34], [-0.93, 6.77, 19.34], [-3.9, 2.72, 20.67], [-0.93, 1.32, 20.67], [-2.05, 2.72, 20.67], [-5.03, 1.32, 20.67], [-4.45, 4.41, 20.82], [-1.47, 7.73, 20.82], [-1.51, 4.41, 20.82], [-4.48, 7.73, 20.82], [-2.98, 5.47, 20.86], [-5.95, 6.67, 20.86], [-2.98, 7.16, 21.48], [-5.95, 4.98, 21.48], [-2.98, 3.85, 21.73], [-5.95, 0.2, 21.73], [-4.47, 6.07, 22.61], [-1.49, 6.07, 22.61], [-2.98, 1.1, 22.61], [-5.95, 2.95, 22.61], [-5.95, 0.21, 23.49], [-2.98, 3.82, 23.48], [-5.96, 4.97, 23.71], [-2.97, 7.16, 23.73], [-5.95, 6.67, 24.33], [-2.98, 5.45, 24.32], [-4.48, 7.73, 24.39], [-1.51, 4.4, 24.4], [-1.46, 7.73, 24.41], [-4.46, 4.39, 24.38], [-5.02, 1.31, 24.58], [-2.05, 2.72, 24.58], [-0.93, 1.32, 24.59], [-3.91, 2.71, 24.57], [-0.94, 6.74, 25.86], [-3.92, 5.36, 25.82], [-5.01, 6.74, 25.83], [-2.05, 5.36, 25.84], [-1.46, 0.35, 26.06], [-4.44, 3.68, 26.04], [-4.48, 0.34, 26.05], [-1.53, 3.68, 26.06], [-5.98, 1.33, 26.14], [-2.97, 2.63, 26.12], [-5.98, 3.04, 26.42], [-2.92, 1.01, 26.72], [-5.95, 7.79, 26.89], [-3.01, 4.27, 26.9], [-4.66, 1.89, 27.92], [-3.0, 6.93, 27.43], [-7.41, 1.99, 6.99], [-0.02, 5.22, 7.46], [-8.91, 4.26, 7.97], [-0.01, 7.85, 7.9], [-8.95, 0.98, 8.36], [-11.88, 3.06, 8.22], [-8.94, 2.67, 8.66], [-11.88, 1.39, 8.66], [-7.46, 3.7, 8.79], [-10.45, 0.35, 8.75], [-10.39, 3.7, 8.76], [-7.41, 0.35, 8.76], [-8.0, 5.39, 8.96], [-10.96, 6.78, 8.98], [-9.86, 5.39, 8.95], [-6.89, 6.77, 8.98], [-9.86, 2.72, 10.26], [-6.88, 1.33, 10.26], [-8.0, 2.72, 10.28], [-10.98, 1.33, 10.25], [-10.39, 4.41, 10.42], [-7.43, 7.73, 10.43], [-7.46, 4.41, 10.44], [-10.44, 7.73, 10.42], [-8.93, 5.47, 10.47], [-11.91, 6.68, 10.49], [-8.93, 7.17, 11.11], [-11.91, 4.97, 11.11], [-8.93, 3.84, 11.32], [-11.91, 0.2, 11.32], [-10.42, 6.07, 12.19], [-7.44, 6.07, 12.19], [-8.93, 1.1, 12.19], [-11.91, 2.95, 12.19], [-11.91, 0.2, 13.06], [-8.93, 3.85, 13.06], [-11.91, 4.98, 13.32], [-8.93, 7.16, 13.32], [-11.91, 6.67, 13.93], [-8.93, 5.47, 13.93], [-10.44, 7.73, 13.98], [-7.46, 4.41, 13.98], [-7.43, 7.73, 13.98], [-10.4, 4.41, 13.98], [-10.98, 1.32, 14.13], [-8.0, 2.72, 14.13], [-6.88, 1.32, 14.13], [-9.86, 2.72, 14.13], [-6.88, 6.77, 15.46], [-9.86, 5.37, 15.46], [-10.98, 6.77, 15.46], [-8.0, 5.37, 15.46], [-7.43, 0.36, 15.61], [-10.4, 3.68, 15.61], [-10.44, 0.36, 15.61], [-7.46, 3.68, 15.61], [-11.91, 1.43, 15.65], [-8.93, 2.62, 15.65], [-11.91, 3.11, 16.27], [-8.93, 0.93, 16.27], [-11.91, 7.89, 16.53], [-8.93, 4.24, 16.53], [-7.44, 2.02, 17.4], [-10.42, 2.02, 17.4], [-11.91, 5.14, 17.4], [-8.93, 7.0, 17.4], [-8.93, 4.24, 18.27], [-11.91, 7.89, 18.27], [-8.93, 0.93, 18.53], [-11.91, 3.11, 18.53], [-8.93, 2.62, 19.14], [-11.91, 1.43, 19.14], [-7.46, 3.68, 19.19], [-10.44, 0.36, 19.19], [-10.4, 3.68, 19.19], [-7.43, 0.36, 19.19], [-8.0, 5.37, 19.34], [-10.98, 6.77, 19.34], [-9.86, 5.37, 19.34], [-6.88, 6.77, 19.34], [-9.86, 2.72, 20.67], [-6.88, 1.32, 20.67], [-8.0, 2.72, 20.67], [-10.98, 1.32, 20.67], [-10.4, 4.41, 20.82], [-7.43, 7.73, 20.82], [-7.46, 4.41, 20.82], [-10.44, 7.73, 20.82], [-8.93, 5.47, 20.86], [-11.91, 6.67, 20.86], [-8.93, 7.16, 21.48], [-11.91, 4.98, 21.48], [-8.93, 3.85, 21.73], [-11.91, 0.2, 21.73], [-10.42, 6.07, 22.61], [-7.44, 6.07, 22.61], [-8.93, 1.1, 22.61], [-11.91, 2.95, 22.61], [-11.9, 0.22, 23.5], [-8.94, 3.82, 23.48], [-0.0, 4.97, 23.73], [-8.93, 7.16, 23.73], [-11.9, 6.67, 24.35], [-8.94, 5.45, 24.32], [-10.43, 7.73, 24.41], [-7.47, 4.4, 24.38], [-7.42, 7.72, 24.4], [-10.41, 4.39, 24.39], [-10.97, 1.32, 24.6], [-8.01, 2.71, 24.57], [-6.88, 1.31, 24.58], [-9.87, 2.71, 24.58], [-6.89, 6.74, 25.83], [-9.86, 5.36, 25.83], [-10.96, 6.74, 25.86], [-7.99, 5.35, 25.82], [-7.42, 0.34, 26.04], [-10.38, 3.68, 26.05], [-10.43, 0.34, 26.08], [-7.48, 3.67, 26.03], [-0.02, 1.35, 26.17], [-8.92, 2.62, 26.11], [-0.03, 3.05, 26.46], [-8.87, 1.01, 26.72], [-11.9, 7.82, 26.91], [-8.93, 4.25, 26.88], [-10.59, 1.92, 28.01], [-8.84, 6.93, 27.43], [-6.59, 4.33, 40.77], [-8.57, 7.03, 41.13], [-5.68, 7.17, 39.53], [-7.5, 1.48, 39.53], [-8.57, 7.03, 37.59], [-6.59, 4.33, 37.6], [-7.58, 1.64, 36.02], [-5.6, 7.03, 36.02], [-6.59, 4.33, 34.32], [-8.57, 7.03, 34.32], [-5.64, 7.04, 32.71], [-7.65, 1.65, 32.63], [-8.62, 6.96, 31.1], [-6.51, 4.43, 30.46], [-7.81, 1.58, 29.08], [-5.83, 7.29, 29.19], [-2.62, 7.03, 40.77], [-4.6, 1.63, 41.13], [-1.71, 1.78, 39.53], [-3.53, 4.18, 39.53], [-4.6, 1.63, 37.59], [-2.62, 7.03, 37.6], [-3.61, 4.33, 36.02], [-1.63, 1.64, 36.02], [-2.62, 7.03, 34.32], [-4.6, 1.64, 34.32], [-1.66, 1.71, 32.69], [-3.54, 4.35, 32.71], [-4.69, 1.72, 31.17], [-2.61, 7.12, 30.67], [-3.59, 4.45, 29.23], [-1.93, 1.59, 29.0], [-10.56, 1.63, 40.77], [-0.63, 4.33, 41.13], [-9.65, 4.48, 39.53], [-11.47, 6.88, 39.53], [-0.63, 4.33, 37.59], [-10.56, 1.63, 37.6], [-11.55, 7.03, 36.02], [-9.57, 4.33, 36.02], [-10.56, 1.64, 34.32], [-0.64, 4.33, 34.32], [-9.59, 4.36, 32.79], [-11.59, 7.01, 32.72], [-0.51, 4.32, 30.95], [-10.6, 1.49, 30.94], [-11.73, 7.22, 29.2], [-9.31, 4.4, 29.19]], "largest_force_eV_per_A": 0.042}, "notes_on_the_results": {"warnings": ["Alone, the slab of MgB₇ has states deep in its gap, as a face that isn't fully reconstructed does. Its bare levels, the dipole and the work may therefore be far from a real surface's, and so may the line-up where the crystals hardly bond.", "Alone, the slab of MgB₇ has rearranged, moving an atom of Mg by 1.7 Å. Its bare levels are that slab's, and the work is measured against it."]}, "run_times": ["structure search with the learned potential PET-MAD and D3 (304 atoms): 892 s on 16 vCPUs (AMD EPYC).", "r²SCAN+rVV10 potentials and edges of a bulk crystal in our DFT code (32 atoms): 11 s on 16 vCPUs (Intel Xeon).", "HSE06 band edges of a bulk crystal in our DFT code (32 atoms): 22 s on 16 vCPUs (Intel Xeon).", "r²SCAN+rVV10 relaxation of a slab in our DFT code, 7 runs (48 to 304 atoms): 42 to 1,692 s each on 16 vCPUs (AMD EPYC, Intel Xeon).", "r²SCAN+rVV10 single point of a slab in our DFT code, 3 runs (304 atoms): 399 to 567 s each on 60 vCPUs (Intel Xeon).", "r²SCAN+rVV10 single point of a slab in our DFT code, 4 runs (48 to 256 atoms): 52 to 244 s each on 16 vCPUs (AMD EPYC)."]}